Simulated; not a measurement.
{"material": "P3₁21 Te(10-10) on Pbcm PbO(100)", "family": "junctions of semiconductors and insulators", "design": {"substrate": "PbO", "film": "Te", "fit": 1}, "method": "One abrupt interface between two stoichiometric slabs in vacuum, at 0 K, with the film strained to the substrate. Indices are on the axes of each space group's standard setting. Each crystal was relaxed beforehand in r²SCAN+rVV10 in VASP. The learned potential PET-MAD ranked its faces and endings, and with D3 chose the arrangement, and but for magnetic metals and some other magnets set the film's thinning and inner displacements and each slab's far face, which DFT holds as they are. r²SCAN+rVV10 in our DFT code (PAW, 480 eV, dipole correction) relaxed up to 6 Å on each side of the interface, and the same atoms of each slab alone, for up to three pairs of endings. The values are those of the pair with the highest work of separation less the cost of its two cuts, which is the potential's less what the bare slabs gain in DFT. Band edges are those of the unstrained bulk crystals in HSE06, plus any spin–orbit shift from r²SCAN in VASP, lined up by the atoms' potentials in each slab's middle, and followed to the interface along any field there.", "check_against_measurements": {"summary": "The valence offsets were compared with published measurements on 103 pairs, whatever face was measured, and the conduction offsets on 40, many of them derived from measured gaps. They were 0.91 and 0.93 eV off (root mean square). Half of the valence offsets were within 0.38 eV, but 19 missed by over 1 eV, and the worst by 3.9 eV. Sorted afterwards, those with a face that is said to be made neutral by a partly filled plane, or with a warning of a field, did no better than predicting no change, and those with a gap of over 6 eV were about 1.2 eV off. The work and the dipole are unchecked. About a fifth of the library was added after this comparison: most of its magnets, ordered alloys and semimetals, every crystal of over 24 atoms, and those with Pr, Nd or a noble gas.", "properties": {"valence offset": {"bar": "missed, with a mean error in a change of 0.92 eV, against a bar of 0.35 and 1.76 for predicting no change", "least_change_taken_as_resolved": "0.95 eV"}, "conduction offset": {"bar": "missed, with a mean error in a change of 0.70 eV, against a bar of 0.35 and 1.42 for predicting no change", "least_change_taken_as_resolved": "0.95 eV"}}}, "warnings": ["Nothing tests how far the two crystals would react in time, or whether this interface could be grown. Other faces, endings or oxygen contents can give very different values."], "caution": "Some of these results are doubtful; see the notes after them.", "substrate": {"formula": "PbO", "space_group": "Pbcm", "lattice_lengths_A": [5.915, 5.502, 4.724], "face": "(100)", "cells_in_the_ending": 1, "outer_planes_before_relaxing": "Pb₂, O₂ at 0.6 Å, O₂ at 2.2 Å, Pb₂ at 2.7 Å", "on_the_relaxed_bare_face": "each element's outermost atom lies at a depth of 0.0 Å for Pb and 0.6 Å for O", "hse06_gap_eV": 2.9, "r2scan_rvv10_gap_without_spin_orbit_coupling_eV": 2.45, "spin_orbit_coupling_included": true, "bare_ionisation_energy_eV": 5.45, "bare_electron_affinity_eV": 2.55}, "film": {"formula": "Te", "space_group": "P3_121", "lattice_lengths_A": [4.467, 4.467, 5.95], "face": "(10-10)", "cells_in_the_ending": 1, "outer_planes_before_relaxing": "Te, Te at 1.0 Å, Te at 2.1 Å", "note": "The lattice lengths are the unstrained crystal's, and the bare levels the strained film's.", "hse06_gap_eV": 0.41, "r2scan_rvv10_gap_without_spin_orbit_coupling_eV": 0.34, "spin_orbit_coupling_included": true, "bare_ionisation_energy_eV": 4.8, "bare_electron_affinity_eV": 4.39}, "fit": "4 cells of Te(10-10) on 4 of PbO(100), with [1-21-3] along [01-1], in 104.0 Å² and 200 atoms; the film is strained by +2.8% and −4.8% in the plane and +0.6% along its normal", "values": {"valence_offset_eV": 0.89, "conduction_offset_eV": -1.6, "work_of_separation_J_per_m2": 0.3, "shortest_distance_across_A": 3.62, "interface_dipole_eV": 0.24, "alignment": "straddling (type I), with the lower conduction edge in Te and the higher valence edge in Te"}, "standard_errors": {}, "definitions": {"valence_offset_eV": "The film's valence edge less the substrate's.", "conduction_offset_eV": "The film's conduction edge less the substrate's.", "work_of_separation_J_per_m2": "The energy to part the interface into two relaxed slabs, with the film still strained.", "shortest_distance_across_A": "The shortest distance between an atom of the substrate and one of the film.", "interface_dipole_eV": "How far joining raises the film's levels against the substrate's, from where a common vacuum level puts them."}, "search": ["the learned potential PET-MAD, with D3's dispersion, relaxed 32 placings, and has a work of separation of 0.32 J/m² for this one", "PbO ends, before relaxing and in one cell of its face, in Pb₂, O₂ at 0.6 Å, O₂ at 2.2 Å, Pb₂ at 2.7 Å", "Te ends, before relaxing and in one cell of its face, in Te, Te at 1.0 Å, Te at 2.1 Å", "Te is chiral, and the search may have laid it in either hand"], "other_endings": [], "bonding": "shortest distance across 3.62 Å (Te–Pb, the film's atom first); contacts within 1.17 times their covalent radii and 0.7 Å of both atoms' shortest: none", "structure": {"cell_A": [[4.724, 5.502, 0.0], [-9.448, 11.004, 0.0], [0.0, 0.0, 60.48]], "symbols": "Pb Pb O O O O Pb Pb Pb Pb O O O O Pb Pb Pb Pb O O O O Pb Pb Pb Pb O O O O Pb Pb Pb Pb O O O O Pb Pb Pb Pb O O O O Pb Pb Pb Pb O O O O Pb Pb Pb Pb O O O O Pb Pb Pb Pb O O O O Pb Pb Pb Pb O O O O Pb Pb Pb Pb O O O O Pb Pb Pb Pb O O O O Pb Pb Pb Pb O O O O Pb Pb Pb Pb O O O O Pb Pb Pb Pb O O O O Pb Pb Pb Pb O O O O Pb Pb Te Te Te Te Te Te Te Te Te Te Te Te Te Te Te Te Te Te Te Te Te Te Te Te Te Te Te Te Te Te Te Te Te Te Te Te Te Te Te Te Te Te Te Te Te Te Te Te Te Te Te Te Te Te Te Te Te Te Te Te Te Te Te Te Te Te Te Te Te Te Te Te", "substrate_atoms": 128, "positions_from_the_learned_potential_A": [[-1.17, 8.29, 7.59], [-3.53, 10.92, 7.59], [-1.17, 10.48, 8.15], [-3.53, 8.73, 8.15], [-3.53, 5.99, 9.74], [-1.17, 7.73, 9.75], [-3.53, 8.17, 10.31], [-1.17, 5.54, 10.31], [-1.18, 8.31, 13.52], [-3.54, 10.95, 13.52], [-1.18, 10.5, 14.09], [-3.54, 8.76, 14.09], [-3.54, 6.01, 15.68], [-1.18, 7.75, 15.68], [-3.54, 8.2, 16.25], [-1.18, 5.56, 16.25], [-1.18, 8.31, 19.44], [-3.54, 10.95, 19.44], [-1.18, 10.5, 20.01], [-3.54, 8.76, 20.01], [-3.54, 6.01, 21.6], [-1.18, 7.75, 21.6], [-3.54, 8.2, 22.17], [-1.18, 5.56, 22.17], [-1.19, 8.27, 25.4], [-3.54, 10.92, 25.41], [-1.16, 10.45, 25.98], [-3.52, 8.72, 25.92], [-3.5, 5.96, 27.55], [-1.16, 7.7, 27.55], [-3.55, 8.17, 28.1], [-1.18, 5.5, 28.11], [-5.89, 8.29, 7.59], [-8.25, 10.92, 7.59], [-5.89, 10.48, 8.15], [-3.53, 14.24, 8.15], [-3.53, 11.49, 9.74], [-5.89, 7.73, 9.75], [-3.53, 13.67, 10.31], [-1.17, 11.04, 10.31], [-5.9, 8.31, 13.52], [-8.27, 10.95, 13.52], [-5.9, 10.5, 14.09], [-3.54, 14.26, 14.09], [-3.54, 11.51, 15.68], [-5.9, 7.75, 15.68], [-3.54, 13.7, 16.25], [-1.18, 11.06, 16.25], [-5.9, 8.31, 19.44], [-8.27, 10.95, 19.44], [-5.9, 10.5, 20.01], [-3.54, 14.26, 20.01], [-3.54, 11.51, 21.6], [-5.9, 7.75, 21.6], [-3.54, 13.7, 22.17], [-1.18, 11.06, 22.17], [-5.91, 8.28, 25.39], [-8.28, 10.92, 25.4], [-5.87, 10.46, 25.95], [-3.52, 14.25, 25.94], [-3.52, 11.47, 27.56], [-5.86, 7.7, 27.53], [-3.53, 13.66, 28.12], [-1.18, 11.03, 28.14], [-5.89, 13.79, 7.59], [1.19, 5.42, 7.59], [3.56, 4.98, 8.15], [1.19, 3.23, 8.15], [-8.26, 11.49, 9.74], [-5.89, 13.23, 9.75], [1.2, 2.67, 10.31], [-5.89, 11.04, 10.31], [-5.9, 13.81, 13.52], [1.18, 5.44, 13.52], [3.54, 5.0, 14.09], [1.18, 3.25, 14.09], [-8.27, 11.51, 15.68], [-5.9, 13.25, 15.68], [1.18, 2.69, 16.25], [-5.9, 11.06, 16.25], [-5.9, 13.81, 19.44], [1.18, 5.44, 19.44], [3.54, 5.0, 20.01], [1.18, 3.25, 20.01], [-8.27, 11.51, 21.6], [-5.9, 13.25, 21.6], [1.18, 2.69, 22.17], [-5.9, 11.06, 22.17], [-5.91, 13.78, 25.41], [1.18, 5.42, 25.38], [3.58, 4.97, 25.92], [1.21, 3.25, 25.97], [-8.24, 11.5, 27.55], [-5.87, 13.23, 27.56], [1.17, 2.67, 28.14], [-5.93, 11.04, 28.12], [-1.17, 2.79, 7.59], [-3.53, 5.42, 7.59], [-1.17, 4.98, 8.15], [1.19, 8.73, 8.15], [1.19, 5.99, 9.74], [-1.17, 2.22, 9.75], [1.2, 8.17, 10.31], [3.56, 5.54, 10.31], [-1.18, 2.81, 13.52], [-3.54, 5.44, 13.52], [-1.18, 5.0, 14.09], [1.18, 8.76, 14.09], [1.18, 6.01, 15.68], [-1.18, 2.25, 15.68], [1.18, 8.2, 16.25], [3.54, 5.56, 16.25], [-1.18, 2.81, 19.44], [-3.54, 5.44, 19.44], [-1.18, 5.0, 20.01], [1.18, 8.76, 20.01], [1.18, 6.01, 21.6], [-1.18, 2.25, 21.6], [1.18, 8.2, 22.17], [3.54, 5.56, 22.17], [-1.17, 2.78, 25.38], [-3.56, 5.41, 25.4], [-1.16, 4.97, 25.92], [1.21, 8.73, 25.93], [1.22, 6.0, 27.53], [-1.15, 2.24, 27.53], [1.15, 8.18, 28.1], [3.52, 5.55, 28.1], [-0.62, 3.82, 52.89], [1.81, 2.74, 51.97], [3.31, 4.95, 50.88], [0.06, 2.18, 48.94], [1.33, 5.24, 47.95], [-5.42, 14.27, 46.89], [-0.49, 4.35, 45.04], [1.92, 3.17, 44.05], [3.43, 5.33, 43.0], [0.1, 2.29, 41.14], [1.33, 5.24, 40.16], [-5.42, 14.27, 39.1], [-0.49, 4.35, 37.25], [1.92, 3.17, 36.27], [3.43, 5.39, 35.25], [0.19, 2.61, 33.3], [1.42, 5.62, 32.16], [-5.38, 14.68, 31.36], [-1.8, 7.95, 52.89], [0.63, 6.87, 51.97], [-2.59, 3.58, 50.88], [-1.12, 6.31, 48.94], [0.14, 9.36, 47.95], [2.84, 7.39, 46.89], [-1.67, 8.48, 45.04], [0.74, 7.3, 44.05], [-2.47, 3.96, 43.0], [-1.08, 6.41, 41.14], [0.14, 9.36, 40.16], [2.84, 7.39, 39.1], [-1.67, 8.48, 37.25], [0.74, 7.3, 36.27], [-2.48, 4.01, 35.25], [-0.99, 6.74, 33.28], [0.21, 9.73, 32.22], [-1.76, 2.31, 31.29], [-2.98, 12.07, 52.89], [-0.55, 11.0, 51.97], [-3.77, 7.7, 50.88], [-2.3, 10.44, 48.94], [-5.76, 7.99, 47.95], [-3.06, 6.02, 46.89], [-2.86, 12.6, 45.04], [-0.45, 11.43, 44.05], [-3.65, 8.08, 43.0], [-2.26, 10.54, 41.14], [-5.76, 7.99, 40.16], [-3.06, 6.02, 39.1], [-2.86, 12.6, 37.25], [-0.45, 11.43, 36.27], [-3.66, 8.14, 35.25], [-2.17, 10.88, 33.3], [-5.67, 8.38, 32.15], [-3.01, 6.44, 31.34], [-8.88, 10.7, 52.89], [-6.46, 9.62, 51.97], [-4.96, 11.83, 50.88], [-3.48, 14.56, 48.94], [-6.94, 12.11, 47.95], [-4.24, 10.15, 46.89], [-8.76, 11.23, 45.04], [-6.35, 10.05, 44.05], [-4.83, 12.21, 43.0], [-3.45, 14.67, 41.14], [-6.94, 12.11, 40.16], [-4.24, 10.15, 39.1], [-8.76, 11.23, 37.25], [-6.35, 10.05, 36.27], [-4.83, 12.26, 35.25], [-8.08, 9.47, 33.3], [-6.87, 12.46, 32.22], [-4.13, 10.59, 31.3]], "relaxed_positions_A": [[-1.17, 8.29, 7.59], [-3.53, 10.92, 7.59], [-1.17, 10.48, 8.15], [-3.53, 8.73, 8.15], [-3.53, 5.99, 9.74], [-1.17, 7.73, 9.75], [-3.53, 8.17, 10.31], [-1.17, 5.54, 10.31], [-1.18, 8.31, 13.52], [-3.54, 10.95, 13.52], [-1.18, 10.5, 14.09], [-3.54, 8.76, 14.09], [-3.54, 6.01, 15.68], [-1.18, 7.75, 15.68], [-3.54, 8.2, 16.25], [-1.18, 5.56, 16.25], [-1.18, 8.31, 19.44], [-3.54, 10.95, 19.44], [-1.18, 10.5, 20.01], [-3.54, 8.76, 20.01], [-3.54, 6.01, 21.6], [-1.18, 7.75, 21.6], [-3.54, 8.2, 22.17], [-1.18, 5.56, 22.17], [-1.17, 8.27, 25.4], [-3.52, 10.91, 25.41], [-1.16, 10.44, 26.0], [-3.52, 8.71, 25.94], [-3.51, 5.94, 27.56], [-1.15, 7.69, 27.55], [-3.53, 8.15, 28.1], [-1.16, 5.49, 28.12], [-5.89, 8.29, 7.59], [-8.25, 10.92, 7.59], [-5.89, 10.48, 8.15], [-3.53, 14.24, 8.15], [-3.53, 11.49, 9.74], [-5.89, 7.73, 9.75], [-3.53, 13.67, 10.31], [-1.17, 11.04, 10.31], [-5.9, 8.31, 13.52], [-8.27, 10.95, 13.52], [-5.9, 10.5, 14.09], [-3.54, 14.26, 14.09], [-3.54, 11.51, 15.68], [-5.9, 7.75, 15.68], [-3.54, 13.7, 16.25], [-1.18, 11.06, 16.25], [-5.9, 8.31, 19.44], [-8.27, 10.95, 19.44], [-5.9, 10.5, 20.01], [-3.54, 14.26, 20.01], [-3.54, 11.51, 21.6], [-5.9, 7.75, 21.6], [-3.54, 13.7, 22.17], [-1.18, 11.06, 22.17], [-5.89, 8.28, 25.39], [-8.26, 10.91, 25.4], [-5.87, 10.46, 25.98], [-3.52, 14.23, 25.97], [-3.52, 11.46, 27.56], [-5.86, 7.7, 27.53], [-3.5, 13.65, 28.13], [-1.17, 11.03, 28.15], [-5.89, 13.79, 7.59], [1.19, 5.42, 7.59], [3.56, 4.98, 8.15], [1.19, 3.23, 8.15], [-8.26, 11.49, 9.74], [-5.89, 13.23, 9.75], [1.2, 2.67, 10.31], [-5.89, 11.04, 10.31], [-5.9, 13.81, 13.52], [1.18, 5.44, 13.52], [3.54, 5.0, 14.09], [1.18, 3.25, 14.09], [-8.27, 11.51, 15.68], [-5.9, 13.25, 15.68], [1.18, 2.69, 16.25], [-5.9, 11.06, 16.25], [-5.9, 13.81, 19.44], [1.18, 5.44, 19.44], [3.54, 5.0, 20.01], [1.18, 3.25, 20.01], [-8.27, 11.51, 21.6], [-5.9, 13.25, 21.6], [1.18, 2.69, 22.17], [-5.9, 11.06, 22.17], [-5.89, 13.78, 25.42], [1.19, 5.4, 25.38], [3.58, 4.96, 25.95], [1.21, 3.23, 26.0], [-8.24, 11.48, 27.56], [-5.87, 13.23, 27.58], [1.18, 2.65, 28.15], [-5.91, 11.05, 28.13], [-1.17, 2.79, 7.59], [-3.53, 5.42, 7.59], [-1.17, 4.98, 8.15], [1.19, 8.73, 8.15], [1.19, 5.99, 9.74], [-1.17, 2.22, 9.75], [1.2, 8.17, 10.31], [3.56, 5.54, 10.31], [-1.18, 2.81, 13.52], [-3.54, 5.44, 13.52], [-1.18, 5.0, 14.09], [1.18, 8.76, 14.09], [1.18, 6.01, 15.68], [-1.18, 2.25, 15.68], [1.18, 8.2, 16.25], [3.54, 5.56, 16.25], [-1.18, 2.81, 19.44], [-3.54, 5.44, 19.44], [-1.18, 5.0, 20.01], [1.18, 8.76, 20.01], [1.18, 6.01, 21.6], [-1.18, 2.25, 21.6], [1.18, 8.2, 22.17], [3.54, 5.56, 22.17], [-1.16, 2.78, 25.39], [-3.54, 5.4, 25.41], [-1.16, 4.96, 25.95], [1.21, 8.71, 25.97], [1.22, 5.97, 27.53], [-1.15, 2.22, 27.54], [1.17, 8.14, 28.11], [3.54, 5.53, 28.1], [-0.64, 4.02, 52.73], [1.79, 2.94, 51.8], [3.29, 5.15, 50.71], [0.04, 2.38, 48.77], [1.31, 5.43, 47.78], [-5.44, 14.47, 46.72], [-0.51, 4.55, 44.87], [1.9, 3.37, 43.89], [3.42, 5.53, 42.83], [0.08, 2.48, 40.98], [1.31, 5.43, 40.0], [-5.44, 14.47, 38.94], [-0.51, 4.55, 37.09], [1.9, 3.37, 36.1], [3.44, 5.58, 35.09], [0.17, 2.65, 33.22], [1.42, 5.51, 32.17], [-5.41, 14.61, 31.3], [-1.82, 8.14, 52.73], [0.61, 7.07, 51.8], [-2.61, 3.77, 50.71], [-1.14, 6.51, 48.77], [0.13, 9.56, 47.78], [2.82, 7.59, 46.72], [-1.69, 8.67, 44.87], [0.72, 7.5, 43.89], [-2.49, 4.15, 42.83], [-1.1, 6.61, 40.98], [0.13, 9.56, 40.0], [2.82, 7.59, 38.94], [-1.69, 8.67, 37.09], [0.72, 7.5, 36.1], [-2.47, 4.21, 35.08], [-1.02, 6.77, 33.2], [0.19, 9.6, 32.24], [-1.78, 2.26, 31.25], [-3.0, 12.27, 52.73], [-0.57, 11.19, 51.8], [-3.79, 7.9, 50.71], [-2.32, 10.63, 48.77], [-5.78, 8.19, 47.78], [-3.08, 6.22, 46.72], [-2.87, 12.8, 44.87], [-0.46, 11.62, 43.89], [-3.67, 8.28, 42.83], [-2.28, 10.74, 40.98], [-5.78, 8.19, 40.0], [-3.08, 6.22, 38.94], [-2.87, 12.8, 37.09], [-0.46, 11.62, 36.1], [-3.65, 8.34, 35.09], [-2.2, 10.9, 33.22], [-5.68, 8.25, 32.17], [-3.04, 6.38, 31.31], [-8.9, 10.89, 52.73], [-6.48, 9.82, 51.8], [-4.97, 12.03, 50.71], [-3.5, 14.76, 48.77], [-6.96, 12.31, 47.78], [-4.26, 10.34, 46.72], [-8.78, 11.43, 44.87], [-6.37, 10.25, 43.89], [-4.85, 12.41, 42.83], [-3.46, 14.86, 40.98], [-6.96, 12.31, 40.0], [-4.26, 10.34, 38.94], [-8.78, 11.43, 37.09], [-6.37, 10.25, 36.1], [-4.83, 12.46, 35.08], [-8.12, 9.5, 33.2], [-6.9, 12.34, 32.23], [-4.15, 10.52, 31.25]], "largest_force_eV_per_A": 0.05}, "notes_on_the_results": {"warnings": ["The slab of Te carries a field, by which its levels are put 0.15 eV lower at the interface than in its middle. The values are less sure for that."]}, "run_times": ["structure search with the learned potential PET-MAD and D3 (200 atoms): 284 s on 16 vCPUs (AMD EPYC).", "r²SCAN+rVV10 potentials and edges of a bulk crystal in our DFT code, 2 runs (3 to 8 atoms): 3 to 4 s each on 16 vCPUs (AMD EPYC).", "HSE06 band edges of a bulk crystal in our DFT code, 2 runs (3 to 8 atoms): 5 to 7 s each on 16 vCPUs (AMD EPYC).", "r²SCAN+rVV10 relaxation of a slab in our DFT code, 3 runs (72 to 200 atoms): 122 to 1,016 s each on 16 vCPUs (AMD EPYC, Intel Xeon).", "r²SCAN+rVV10 single point of a slab in our DFT code, 3 runs (72 to 200 atoms): 72 to 502 s each on 16 vCPUs (AMD EPYC, Intel Xeon)."]}